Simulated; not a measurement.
{"material": "R-3m RbErO₂(10-14) on Ia-3 Lu₂O₃(110)", "family": "junctions of semiconductors and insulators", "design": {"substrate": "Lu2O3", "film": "RbErO2", "fit": 1}, "method": "One abrupt interface between two stoichiometric slabs in vacuum, at 0 K, with the film strained to the substrate. Indices are on the axes of each space group's standard setting. Each crystal was relaxed beforehand in r²SCAN+rVV10 in VASP. The learned potential PET-MAD ranked its faces and endings, and with D3 chose the arrangement, and but for magnetic metals and some other magnets set the film's thinning and inner displacements and each slab's far face, which DFT holds as they are. r²SCAN+rVV10 in our DFT code (PAW, 480 eV, dipole correction) relaxed up to 6 Å on each side of the interface, and the same atoms of each slab alone, for up to three pairs of endings. The values are those of the pair with the highest work of separation less the cost of its two cuts, which is the potential's less what the bare slabs gain in DFT. Band edges are those of the unstrained bulk crystals in HSE06, plus any spin–orbit shift from r²SCAN in VASP, lined up by the atoms' potentials in each slab's middle, and followed to the interface along any field there.", "check_against_measurements": {"summary": "The valence offsets were compared with published measurements on 103 pairs, whatever face was measured, and the conduction offsets on 40, many of them derived from measured gaps. They were 0.91 and 0.93 eV off (root mean square). Half of the valence offsets were within 0.38 eV, but 19 missed by over 1 eV, and the worst by 3.9 eV. Sorted afterwards, those with a face that is said to be made neutral by a partly filled plane, or with a warning of a field, did no better than predicting no change, and those with a gap of over 6 eV were about 1.2 eV off. The work and the dipole are unchecked. About a fifth of the library was added after this comparison: most of its magnets, ordered alloys and semimetals, every crystal of over 24 atoms, and those with Pr, Nd or a noble gas.", "properties": {"valence offset": {"bar": "missed, with a mean error in a change of 0.92 eV, against a bar of 0.35 and 1.76 for predicting no change", "least_change_taken_as_resolved": "0.95 eV"}, "conduction offset": {"bar": "missed, with a mean error in a change of 0.70 eV, against a bar of 0.35 and 1.42 for predicting no change", "least_change_taken_as_resolved": "0.95 eV"}}}, "warnings": ["The 4f electrons of Er and Lu are held in the core, as for a trivalent atom, by pslibrary's PAW files with an added f projector that was set by agreement with VASP.", "Only those faces of Lu₂O₃ that have small cells were tried, so it may have one of lower energy.", "Nothing tests how far the two crystals would react in time, or whether this interface could be grown. Other faces, endings or oxygen contents can give very different values."], "caution": "Some of these results are doubtful; see the notes after them.", "substrate": {"formula": "Lu2O3", "space_group": "Ia-3", "face": "(110)", "cells_in_the_ending": 1, "outer_planes_before_relaxing": "Lu₃O₃, LuO₃ at 0.4 Å, LuO₃ at 1.8 Å, Lu₃O₂ at 2.2 Å", "on_the_relaxed_bare_face": "each element's outermost atom lies at a depth of 0.0 Å for O and 0.1 Å for Lu", "hse06_gap_eV": 5.72, "r2scan_rvv10_gap_without_spin_orbit_coupling_eV": 4.64, "spin_orbit_coupling_included": true, "bare_ionisation_energy_eV": 6.0, "bare_electron_affinity_eV": 0.29}, "film": {"formula": "RbErO2", "space_group": "R-3m", "face": "(10-14)", "cells_in_the_ending": 1, "outer_planes_before_relaxing": "RbErO, O at 0.5 Å, RbErO at 2.7 Å", "on_the_relaxed_bare_face": "each element's outermost atom lies at a depth of 0.0 Å for Rb, 0.4 Å for O and 0.7 Å for Er", "note": "The lattice lengths are the unstrained crystal's, and the bare levels the strained film's.", "hse06_gap_eV": 5.09, "r2scan_rvv10_gap_without_spin_orbit_coupling_eV": 4.09, "spin_orbit_coupling_included": true, "bare_ionisation_energy_eV": 4.3, "bare_electron_affinity_eV": -0.79}, "fit": "6 cells of RbErO₂(10-14) on 2 of Lu₂O₃(110), with [1-210] along [001], in 148.3 Å² and 392 atoms; the film is strained by −0.3% and −4.5% in the plane and +2.3% along its normal", "values": {"valence_offset_eV": 0.56, "conduction_offset_eV": -0.06, "work_of_separation_J_per_m2": 1.43, "shortest_distance_across_A": 2.18, "interface_dipole_eV": -1.14, "alignment": "between types I and II, as the two conduction edges are nearly level"}, "standard_errors": {"work_of_separation_J_per_m2": 0.01, "valence_offset_eV": 0.06, "conduction_offset_eV": 0.06, "interface_dipole_eV": 0.05, "shortest_distance_across_A": 0.01}, "definitions": {"valence_offset_eV": "The film's valence edge less the substrate's.", "conduction_offset_eV": "The film's conduction edge less the substrate's.", "work_of_separation_J_per_m2": "The energy to part the interface into two relaxed slabs, with the film still strained.", "shortest_distance_across_A": "The shortest distance between an atom of the substrate and one of the film.", "interface_dipole_eV": "How far joining raises the film's levels against the substrate's, from where a common vacuum level puts them.", "standard_errors": "Rough allowances for tied endings, a field in a slab, charge in r²SCAN's bands or a semimetal's gap on the k-mesh. They aren't statistical, and leave out the method's own error."}, "search": ["the learned potential PET-MAD, with D3's dispersion, relaxed 64 placings of 2 pairs of endings, and has a work of separation of 1.42 J/m² for this one", "Lu₂O₃ ends, before relaxing and in one cell of its face, in Lu₃O₃, LuO₃ at 0.4 Å, LuO₃ at 1.8 Å, Lu₃O₂ at 2.2 Å", "RbErO₂ ends, before relaxing and in one cell of its face, in RbErO, O at 0.5 Å, RbErO at 2.7 Å", "the potential has no spin, and was given Y in place of Er"], "other_endings": ["in the same DFT with Lu₂O₃ ending in LuO₃, Lu₃O₂ at 0.4 Å, O at 0.6 Å, Lu₃O₃ at 2.0 Å, which ranks 0.03 J/m² behind: valence offset +0.68 eV, conduction offset +0.05 eV, dipole −1.24 eV and work of separation 1.41 J/m², with a bare ionisation energy of 6.21 eV for Lu₂O₃ and O–Lu nearest across (its joined cell's furthest atom, of O, moved 1.46 Å; less sure, for a rearranged joined cell)", "another pair of endings ties with the first, in this ranking or in the potential's alone, so its values could have come first"], "bonding": "shortest distance across 2.18 Å (O–Lu, the film's atom first); contacts within 1.17 times their covalent radii and 0.7 Å of both atoms' shortest: O–Lu 4.0 per nm² at 2.18–2.21 Å, Er–O 4.0 per nm² at 2.24–2.49 Å, Rb–O 5.4 per nm² at 2.61–3.04 Å, Rb–Lu 0.7 per nm² at 3.29 Å", "structure": {"cell_A": [[5.912, 8.36, 0.0], [-11.824, 8.36, 0.0], [0.0, 0.0, 51.2]], "symbols": "O Lu O O Lu Lu O O Lu O Lu O O O Lu Lu O O O Lu O Lu O O Lu Lu O O Lu O Lu O O O Lu Lu O O O Lu O Lu O O Lu Lu O O Lu O Lu O O O Lu Lu O O O Lu O Lu O O Lu Lu O O Lu O Lu O O O Lu Lu O O O Lu O Lu O O Lu Lu O O Lu O Lu O O O Lu Lu O O O Lu O Lu O O Lu Lu O O Lu O Lu O O O Lu Lu O O O Lu O Lu O O Lu Lu O O Lu O Lu O O O Lu Lu O O O Lu O Lu O O Lu Lu O O Lu O Lu O O O Lu Lu O O O Lu O Lu O O Lu Lu O O Lu O Lu O O O Lu Lu O O O Lu O Lu O O Lu Lu O O Lu O Lu O O O Lu Lu O O O Lu O Rb Er O O Rb Er O O Rb Er O O Rb Er O O Rb Er O O Rb Er O O Rb Er O O Rb Er O O Rb Er O O Rb Er O O Rb Er O O Rb Er O O Rb Er O O Rb Er O O Rb Er O O Rb Er O O Rb Er O O Rb Er O O Rb Er O O Rb Er O O Rb Er O O Rb Er O O Rb Er O O Rb Er O O Rb Er O O Rb Er O O Rb Er O O Rb Er O O Rb Er O O Rb Er O O Rb Er O O Rb Er O O Rb Er O O Rb Er O O Rb Er O O Rb Er O O Rb Er O O Rb Er O O Rb Er O O Rb Er O O Rb Er O O Rb Er O O Rb Er O O Rb Er O O Rb Er O O Rb Er O O Rb Er O O Rb Er O", "substrate_atoms": 200, "positions_from_the_learned_potential_A": [[0.83, 4.13, 6.52], [-7.64, 8.57, 6.75], [-8.11, 10.65, 6.61], [-5.39, 14.08, 6.74], [1.49, 2.15, 6.93], [4.46, 6.32, 6.96], [2.37, 6.75, 6.76], [-3.62, 10.23, 7.11], [-1.2, 4.03, 7.1], [-9.64, 8.37, 7.15], [1.67, 5.17, 8.19], [5.08, 7.59, 8.48], [-6.75, 9.13, 8.53], [-7.91, 13.41, 8.51], [-7.57, 11.25, 8.61], [-1.66, 7.02, 8.52], [-5.45, 11.64, 8.77], [2.0, 3.0, 8.8], [-0.44, 5.22, 8.76], [-4.6, 9.59, 8.87], [-0.72, 8.26, 10.12], [4.23, 6.41, 10.25], [1.97, 6.21, 10.2], [-0.43, 2.23, 10.4], [-4.42, 12.55, 10.47], [-7.4, 8.36, 10.48], [-5.46, 14.49, 10.54], [-7.89, 10.52, 10.7], [-10.14, 10.32, 10.7], [-5.19, 8.43, 10.81], [-1.28, 7.18, 12.05], [-5.46, 11.49, 12.13], [-7.9, 13.77, 12.14], [-0.45, 5.08, 12.22], [1.67, 5.5, 12.29], [-4.24, 9.68, 12.29], [1.98, 3.36, 12.37], [0.83, 7.59, 12.45], [-10.99, 9.13, 12.46], [-7.59, 11.63, 12.53], [3.79, 8.36, 13.78], [-4.63, 12.68, 13.86], [-2.25, 6.5, 13.87], [-8.16, 10.13, 14.02], [4.43, 6.27, 14.1], [1.48, 2.09, 14.1], [-0.7, 2.41, 14.19], [2.25, 6.04, 14.34], [1.67, 8.22, 14.34], [-6.74, 12.55, 14.42], [-4.24, 9.27, 15.67], [2.12, 3.41, 15.75], [-0.83, 4.95, 15.76], [-10.85, 9.18, 15.84], [-1.67, 7.04, 15.91], [-7.59, 11.22, 15.91], [0.45, 7.46, 15.99], [4.94, 7.13, 16.07], [-6.36, 9.41, 16.08], [1.28, 5.36, 16.15], [-6.62, 12.45, 17.4], [1.28, 2.23, 17.48], [-3.93, 10.41, 17.49], [2.51, 6.41, 17.64], [-7.39, 8.36, 17.72], [-1.48, 4.18, 17.72], [-8.42, 10.31, 17.81], [-1.98, 6.31, 17.96], [-7.19, 14.49, 17.96], [0.7, 4.27, 18.04], [-7.18, 11.37, 19.33], [0.45, 7.35, 19.44], [-10.85, 9.52, 19.34], [-6.34, 9.25, 19.49], [-4.22, 9.72, 19.58], [1.71, 5.56, 19.52], [4.95, 7.5, 19.64], [-5.06, 11.81, 19.79], [-8.03, 13.31, 19.73], [-1.67, 7.5, 19.79], [0.8, 4.25, 21.02], [-7.64, 8.47, 21.08], [-8.17, 10.63, 21.12], [-5.17, 14.28, 21.38], [1.47, 2.09, 21.3], [-7.35, 14.63, 21.51], [2.34, 6.64, 21.4], [-3.73, 10.16, 21.71], [-1.29, 3.99, 21.42], [-9.73, 8.38, 21.68], [1.74, 5.05, 22.77], [5.2, 7.73, 23.1], [-7.08, 8.84, 23.18], [-7.97, 13.22, 23.01], [-7.78, 11.09, 23.25], [-1.69, 6.89, 23.12], [-5.56, 11.32, 23.43], [1.83, 2.92, 23.25], [0.32, 6.3, 23.58], [-5.02, 9.22, 23.31], [-2.13, 12.49, 6.52], [1.23, 8.57, 6.75], [0.76, 10.65, 6.61], [-2.43, 5.72, 6.74], [-1.47, 10.51, 6.93], [-4.41, 6.32, 6.96], [-6.49, 6.75, 6.76], [-0.66, 1.87, 7.11], [-4.16, 12.39, 7.1], [-0.77, 8.37, 7.15], [-7.2, 5.17, 8.19], [-3.79, 7.59, 8.48], [2.12, 9.13, 8.53], [-4.96, 5.05, 8.51], [1.3, 11.25, 8.61], [-4.62, 15.38, 8.52], [-2.5, 3.28, 8.77], [-0.96, 11.36, 8.8], [-3.39, 13.58, 8.76], [-1.64, 1.23, 8.87], [-9.59, 8.26, 10.12], [-4.64, 6.41, 10.25], [-6.9, 6.21, 10.2], [-3.39, 10.59, 10.4], [-1.47, 4.19, 10.47], [1.47, 8.36, 10.48], [-2.51, 6.13, 10.54], [0.98, 10.52, 10.7], [-1.27, 10.32, 10.7], [3.67, 8.43, 10.81], [-4.24, 15.54, 12.05], [-2.51, 3.13, 12.13], [-4.94, 5.41, 12.14], [-3.4, 13.44, 12.22], [-7.19, 5.5, 12.29], [-1.28, 1.32, 12.29], [-0.97, 11.72, 12.37], [-8.04, 7.59, 12.45], [-2.12, 9.13, 12.46], [-4.63, 3.27, 12.53], [-5.08, 8.36, 13.78], [-1.67, 4.32, 13.86], [-5.21, 14.86, 13.87], [0.7, 10.13, 14.02], [-4.43, 6.27, 14.1], [-1.48, 10.45, 14.1], [-3.66, 10.77, 14.19], [-6.62, 6.04, 14.34], [-7.19, 8.22, 14.34], [-3.79, 4.18, 14.42], [-1.28, 0.91, 15.67], [-0.83, 11.77, 15.75], [-3.79, 13.31, 15.76], [-1.98, 9.18, 15.84], [-4.63, 15.4, 15.91], [1.28, 11.22, 15.91], [-8.42, 7.46, 15.99], [-3.93, 7.13, 16.07], [2.51, 9.41, 16.08], [-7.59, 5.36, 16.15], [-3.66, 4.09, 17.4], [-1.67, 10.59, 17.48], [-0.97, 2.05, 17.49], [-6.36, 6.41, 17.64], [1.48, 8.36, 17.72], [-4.43, 12.54, 17.72], [0.45, 10.31, 17.81], [-4.94, 14.68, 17.96], [-4.24, 6.13, 17.96], [-2.25, 12.63, 18.04], [1.62, 11.33, 19.33], [-8.44, 7.3, 19.37], [-1.96, 9.63, 19.43], [2.48, 9.23, 19.53], [-1.32, 1.25, 19.49], [-7.21, 5.48, 19.54], [-3.91, 7.56, 19.62], [-2.17, 3.38, 19.66], [-5.09, 4.94, 19.71], [-4.65, 15.75, 19.79], [-2.18, 12.56, 21.11], [1.28, 8.5, 21.33], [0.73, 10.68, 21.19], [-2.19, 5.92, 21.29], [-1.48, 10.45, 21.48], [-4.45, 6.28, 21.38], [-6.62, 6.61, 21.4], [-0.73, 1.86, 21.49], [-4.33, 12.32, 21.85], [-0.88, 8.38, 21.8], [-1.31, 13.42, 22.87], [-3.73, 7.59, 23.01], [2.22, 9.32, 23.27], [-5.05, 5.06, 22.99], [1.35, 11.42, 23.26], [-4.57, 15.5, 23.15], [-2.19, 3.51, 23.26], [-0.92, 11.36, 23.38], [-3.37, 13.68, 23.46], [-1.64, 1.29, 23.34], [-5.99, 15.49, 44.26], [-9.11, 7.26, 44.68], [-6.13, 5.14, 43.92], [-6.41, 7.43, 43.76], [-6.18, 5.18, 41.75], [-5.35, 15.04, 41.52], [-2.48, 13.01, 41.44], [-8.56, 6.86, 41.07], [-2.39, 12.97, 39.1], [0.32, 0.57, 38.79], [-8.55, 6.84, 38.79], [-8.79, 9.07, 38.48], [-8.52, 6.85, 36.52], [-1.87, 12.57, 36.2], [-4.83, 14.66, 36.2], [-10.98, 8.53, 35.89], [-4.8, 14.68, 33.93], [-8.0, 6.46, 33.62], [-10.96, 8.54, 33.61], [-5.29, 6.59, 33.3], [-10.94, 8.56, 31.34], [-4.28, 14.28, 31.03], [-1.33, 12.18, 31.03], [-7.48, 6.05, 30.71], [-1.29, 12.2, 28.74], [-10.35, 8.14, 28.3], [-7.38, 6.08, 28.33], [-7.54, 8.33, 27.83], [-7.34, 6.1, 25.96], [-0.71, 11.79, 26.01], [-3.62, 13.82, 25.77], [-9.73, 7.7, 25.13], [-0.08, 11.31, 44.26], [-3.2, 3.07, 44.68], [-0.21, 0.96, 43.92], [-0.5, 3.25, 43.76], [-0.27, 1.0, 41.75], [0.56, 10.86, 41.52], [3.43, 8.83, 41.44], [-2.65, 2.68, 41.07], [3.52, 8.79, 39.1], [-5.59, 4.75, 38.79], [-2.63, 2.66, 38.79], [-2.88, 4.89, 38.48], [-2.61, 2.67, 36.52], [4.04, 8.39, 36.2], [1.08, 10.48, 36.2], [-5.07, 4.35, 35.89], [1.11, 10.5, 33.93], [-2.09, 2.28, 33.62], [-5.05, 4.36, 33.61], [0.62, 2.41, 33.3], [-5.02, 4.38, 31.34], [1.63, 10.1, 31.03], [4.58, 8.0, 31.03], [-1.57, 1.87, 30.71], [4.61, 7.98, 28.73], [-4.45, 3.97, 28.35], [-1.54, 1.82, 28.45], [-1.79, 3.98, 27.9], [-1.55, 1.71, 25.5], [5.1, 7.46, 25.85], [2.06, 9.49, 25.8], [-4.01, 3.33, 25.4], [-9.93, 9.92, 44.26], [-7.14, 10.04, 44.68], [-4.16, 7.93, 43.92], [-4.44, 10.21, 43.76], [-4.21, 7.97, 41.75], [-9.29, 9.47, 41.52], [-6.42, 7.44, 41.44], [-6.59, 9.65, 41.07], [-6.33, 7.39, 39.1], [2.3, 3.36, 38.79], [-6.58, 9.62, 38.79], [-6.82, 11.85, 38.48], [-6.55, 9.64, 36.52], [-5.81, 7.0, 36.2], [-8.77, 9.08, 36.2], [-9.01, 11.31, 35.89], [-8.74, 9.1, 33.93], [-6.03, 9.24, 33.62], [-8.99, 11.33, 33.61], [-3.32, 9.38, 33.3], [-8.97, 11.35, 31.34], [-8.22, 8.7, 31.03], [-5.27, 6.61, 31.03], [-5.51, 8.84, 30.71], [-5.22, 6.63, 28.72], [-8.43, 10.91, 28.3], [-5.41, 8.84, 28.4], [-5.66, 11.03, 28.08], [-5.31, 8.98, 25.5], [-4.62, 6.23, 25.37], [-7.56, 8.34, 25.51], [-7.79, 10.6, 25.41], [-4.02, 5.74, 44.26], [-1.23, 5.86, 44.68], [1.76, 3.75, 43.92], [1.47, 6.03, 43.76], [1.7, 3.79, 41.75], [-3.38, 5.29, 41.52], [-0.51, 3.26, 41.44], [-0.68, 5.47, 41.07], [-0.42, 3.21, 39.1], [-3.62, 7.54, 38.79], [-0.66, 5.44, 38.79], [-0.91, 7.67, 38.48], [-0.64, 5.46, 36.52], [0.1, 2.82, 36.2], [-2.86, 4.9, 36.2], [-3.1, 7.13, 35.89], [-2.83, 4.92, 33.93], [-0.12, 5.06, 33.62], [-3.08, 7.15, 33.61], [2.59, 5.2, 33.3], [-3.05, 7.17, 31.34], [-2.31, 4.52, 31.03], [0.64, 2.43, 31.03], [0.4, 4.66, 30.71], [0.63, 2.35, 28.73], [-2.54, 6.79, 28.09], [0.4, 4.59, 28.36], [0.21, 6.79, 28.14], [0.37, 4.53, 26.13], [1.23, 1.98, 25.61], [-1.8, 4.0, 25.55], [-1.92, 6.25, 25.23], [-7.96, 12.71, 44.26], [-5.17, 12.83, 44.68], [-2.19, 10.72, 43.92], [-2.47, 13.0, 43.76], [-2.24, 10.75, 41.75], [-7.32, 12.26, 41.52], [-4.45, 10.23, 41.44], [-4.62, 12.44, 41.07], [-4.36, 10.18, 39.1], [4.27, 6.14, 38.79], [-4.61, 12.41, 38.79], [-4.85, 14.64, 38.48], [-4.58, 12.43, 36.52], [-3.84, 9.78, 36.2], [-6.8, 11.87, 36.2], [-7.04, 14.1, 35.89], [-6.77, 11.89, 33.93], [-4.06, 12.03, 33.62], [-7.02, 14.12, 33.61], [-1.35, 12.17, 33.3], [-7.0, 14.14, 31.34], [-6.25, 11.49, 31.03], [-3.3, 9.4, 31.03], [-3.54, 11.63, 30.71], [-3.28, 9.39, 28.74], [-6.4, 13.7, 28.49], [-3.46, 11.63, 28.41], [-3.6, 13.91, 28.09], [-3.45, 11.64, 26.18], [-2.45, 9.4, 25.08], [-5.63, 11.28, 25.81], [-5.75, 13.41, 25.86], [-2.05, 8.53, 44.26], [0.74, 8.65, 44.68], [3.73, 6.54, 43.92], [3.45, 8.82, 43.76], [3.67, 6.57, 41.75], [-1.41, 8.08, 41.52], [1.46, 6.05, 41.44], [1.29, 8.26, 41.07], [1.55, 6.0, 39.1], [-1.65, 10.32, 38.79], [1.31, 8.23, 38.79], [1.06, 10.46, 38.48], [1.33, 8.25, 36.52], [2.07, 5.6, 36.2], [-0.89, 7.69, 36.2], [-1.13, 9.92, 35.89], [-0.86, 7.71, 33.93], [1.85, 7.85, 33.62], [-1.11, 9.94, 33.61], [4.56, 7.99, 33.3], [-1.08, 9.96, 31.34], [-0.34, 7.31, 31.03], [2.61, 5.22, 31.03], [2.37, 7.45, 30.71], [2.62, 5.15, 28.73], [-0.55, 9.47, 28.43], [2.39, 7.37, 28.42], [2.25, 9.65, 28.05], [2.39, 7.33, 26.19], [3.22, 4.85, 25.77], [0.24, 6.76, 25.79], [-0.01, 8.96, 25.8]], "relaxed_positions_A": [[0.83, 4.13, 6.52], [-7.64, 8.57, 6.75], [-8.11, 10.65, 6.61], [-5.39, 14.08, 6.74], [1.49, 2.15, 6.93], [4.46, 6.32, 6.96], [2.37, 6.75, 6.76], [-3.62, 10.23, 7.11], [-1.2, 4.03, 7.1], [-9.64, 8.37, 7.15], [1.67, 5.17, 8.19], [5.08, 7.59, 8.48], [-6.75, 9.13, 8.53], [-7.91, 13.41, 8.51], [-7.57, 11.25, 8.61], [-1.66, 7.02, 8.52], [-5.45, 11.64, 8.77], [2.0, 3.0, 8.8], [-0.44, 5.22, 8.76], [-4.6, 9.59, 8.87], [-0.72, 8.26, 10.12], [4.23, 6.41, 10.25], [1.97, 6.21, 10.2], [-0.43, 2.23, 10.4], [-4.42, 12.55, 10.47], [-7.4, 8.36, 10.48], [-5.46, 14.49, 10.54], [-7.89, 10.52, 10.7], [-10.14, 10.32, 10.7], [-5.19, 8.43, 10.81], [-1.28, 7.18, 12.05], [-5.46, 11.49, 12.13], [-7.9, 13.77, 12.14], [-0.45, 5.08, 12.22], [1.67, 5.5, 12.29], [-4.24, 9.68, 12.29], [1.98, 3.36, 12.37], [0.83, 7.59, 12.45], [-10.99, 9.13, 12.46], [-7.59, 11.63, 12.53], [3.79, 8.36, 13.78], [-4.63, 12.68, 13.86], [-2.25, 6.5, 13.87], [-8.16, 10.13, 14.02], [4.43, 6.27, 14.1], [1.48, 2.09, 14.1], [-0.7, 2.41, 14.19], [2.25, 6.04, 14.34], [1.67, 8.22, 14.34], [-6.74, 12.55, 14.42], [-4.24, 9.27, 15.67], [2.12, 3.41, 15.75], [-0.83, 4.95, 15.76], [-10.85, 9.18, 15.84], [-1.67, 7.04, 15.91], [-7.59, 11.22, 15.91], [0.45, 7.46, 15.99], [4.94, 7.13, 16.07], [-6.36, 9.41, 16.08], [1.28, 5.36, 16.15], [-6.62, 12.45, 17.4], [1.28, 2.23, 17.48], [-3.93, 10.41, 17.49], [2.51, 6.41, 17.64], [-7.39, 8.36, 17.72], [-1.48, 4.18, 17.72], [-8.42, 10.31, 17.81], [-1.98, 6.31, 17.96], [-7.19, 14.49, 17.96], [0.7, 4.27, 18.04], [-7.17, 11.37, 19.3], [0.45, 7.35, 19.42], [-10.86, 9.53, 19.33], [-6.34, 9.25, 19.46], [-4.22, 9.71, 19.56], [1.72, 5.57, 19.5], [4.95, 7.51, 19.61], [-5.06, 11.79, 19.75], [-8.02, 13.32, 19.7], [-1.67, 7.5, 19.76], [0.82, 4.24, 20.97], [-7.65, 8.47, 21.04], [-8.18, 10.62, 21.06], [-5.18, 14.28, 21.32], [1.47, 2.09, 21.26], [-7.35, 14.64, 21.45], [2.35, 6.65, 21.35], [-3.69, 10.19, 21.66], [-1.26, 4.01, 21.38], [-9.74, 8.38, 21.63], [1.76, 5.05, 22.71], [5.2, 7.75, 22.99], [-7.06, 8.86, 23.1], [-7.96, 13.22, 22.92], [-7.76, 11.11, 23.16], [-1.71, 6.92, 23.05], [-5.55, 11.33, 23.33], [1.88, 2.93, 23.18], [0.26, 6.25, 23.46], [-5.01, 9.24, 23.25], [-2.13, 12.49, 6.52], [1.23, 8.57, 6.75], [0.76, 10.65, 6.61], [-2.43, 5.72, 6.74], [-1.47, 10.51, 6.93], [-4.41, 6.32, 6.96], [-6.49, 6.75, 6.76], [-0.66, 1.87, 7.11], [-4.16, 12.39, 7.1], [-0.77, 8.37, 7.15], [-7.2, 5.17, 8.19], [-3.79, 7.59, 8.48], [2.12, 9.13, 8.53], [-4.96, 5.05, 8.51], [1.3, 11.25, 8.61], [-4.62, 15.38, 8.52], [-2.5, 3.28, 8.77], [-0.96, 11.36, 8.8], [-3.39, 13.58, 8.76], [-1.64, 1.23, 8.87], [-9.59, 8.26, 10.12], [-4.64, 6.41, 10.25], [-6.9, 6.21, 10.2], [-3.39, 10.59, 10.4], [-1.47, 4.19, 10.47], [1.47, 8.36, 10.48], [-2.51, 6.13, 10.54], [0.98, 10.52, 10.7], [-1.27, 10.32, 10.7], [3.67, 8.43, 10.81], [-4.24, 15.54, 12.05], [-2.51, 3.13, 12.13], [-4.94, 5.41, 12.14], [-3.4, 13.44, 12.22], [-7.19, 5.5, 12.29], [-1.28, 1.32, 12.29], [-0.97, 11.72, 12.37], [-8.04, 7.59, 12.45], [-2.12, 9.13, 12.46], [-4.63, 3.27, 12.53], [-5.08, 8.36, 13.78], [-1.67, 4.32, 13.86], [-5.21, 14.86, 13.87], [0.7, 10.13, 14.02], [-4.43, 6.27, 14.1], [-1.48, 10.45, 14.1], [-3.66, 10.77, 14.19], [-6.62, 6.04, 14.34], [-7.19, 8.22, 14.34], [-3.79, 4.18, 14.42], [-1.28, 0.91, 15.67], [-0.83, 11.77, 15.75], [-3.79, 13.31, 15.76], [-1.98, 9.18, 15.84], [-4.63, 15.4, 15.91], [1.28, 11.22, 15.91], [-8.42, 7.46, 15.99], [-3.93, 7.13, 16.07], [2.51, 9.41, 16.08], [-7.59, 5.36, 16.15], [-3.66, 4.09, 17.4], [-1.67, 10.59, 17.48], [-0.97, 2.05, 17.49], [-6.36, 6.41, 17.64], [1.48, 8.36, 17.72], [-4.43, 12.54, 17.72], [0.45, 10.31, 17.81], [-4.94, 14.68, 17.96], [-4.24, 6.13, 17.96], [-2.25, 12.63, 18.04], [1.64, 11.33, 19.3], [-8.44, 7.3, 19.35], [-1.98, 9.62, 19.4], [2.48, 9.24, 19.49], [-1.31, 1.26, 19.48], [-7.2, 5.49, 19.52], [-3.9, 7.56, 19.59], [-2.16, 3.38, 19.64], [-5.09, 4.94, 19.68], [-4.66, 15.77, 19.76], [-2.16, 12.55, 21.07], [1.27, 8.5, 21.27], [0.72, 10.66, 21.13], [-2.2, 5.93, 21.25], [-1.47, 10.46, 21.41], [-4.46, 6.29, 21.34], [-6.62, 6.61, 21.36], [-0.7, 1.89, 21.45], [-4.31, 12.33, 21.78], [-0.89, 8.4, 21.74], [-1.3, 13.43, 22.81], [-3.75, 7.6, 22.94], [2.24, 9.33, 23.17], [-5.04, 5.04, 22.9], [1.34, 11.42, 23.16], [-4.59, 15.48, 23.07], [-2.18, 3.5, 23.19], [-0.89, 11.37, 23.28], [-3.38, 13.68, 23.36], [-1.64, 1.31, 23.27], [-6.02, 15.5, 43.99], [-9.14, 7.26, 44.41], [-6.15, 5.14, 43.65], [-6.43, 7.43, 43.49], [-6.21, 5.18, 41.48], [-5.38, 15.05, 41.25], [-2.51, 13.02, 41.17], [-8.59, 6.86, 40.8], [-2.41, 12.97, 38.84], [0.3, 0.57, 38.52], [-8.57, 6.84, 38.52], [-8.81, 9.07, 38.21], [-8.55, 6.86, 36.25], [-1.89, 12.57, 35.94], [-4.85, 14.66, 35.93], [-11.01, 8.53, 35.62], [-4.83, 14.68, 33.66], [-8.03, 6.46, 33.35], [-10.99, 8.55, 33.35], [-5.32, 6.59, 33.03], [-10.96, 8.56, 31.07], [-4.31, 14.28, 30.76], [-1.35, 12.19, 30.76], [-7.51, 6.05, 30.44], [-1.32, 12.21, 28.53], [-10.37, 8.13, 28.09], [-7.39, 6.09, 28.13], [-7.54, 8.31, 27.65], [-7.35, 6.11, 25.78], [-0.71, 11.79, 25.88], [-3.61, 13.82, 25.63], [-9.71, 7.69, 25.02], [-0.1, 11.31, 43.99], [-3.23, 3.08, 44.41], [-0.24, 0.96, 43.65], [-0.52, 3.25, 43.49], [-0.3, 1.0, 41.48], [0.53, 10.87, 41.25], [3.4, 8.84, 41.17], [-2.67, 2.68, 40.8], [3.5, 8.79, 38.84], [-5.61, 4.75, 38.52], [-2.66, 2.66, 38.52], [-2.9, 4.89, 38.21], [-2.64, 2.68, 36.25], [4.02, 8.39, 35.94], [1.06, 10.48, 35.93], [-5.09, 4.35, 35.62], [1.08, 10.5, 33.66], [-2.11, 2.28, 33.35], [-5.07, 4.37, 33.35], [0.6, 2.41, 33.03], [-5.05, 4.38, 31.07], [1.61, 10.1, 30.76], [4.56, 8.01, 30.76], [-1.6, 1.87, 30.44], [4.57, 7.98, 28.52], [-4.46, 3.96, 28.16], [-1.56, 1.82, 28.22], [-1.79, 3.97, 27.73], [-1.56, 1.71, 25.43], [5.07, 7.44, 25.7], [2.04, 9.46, 25.65], [-4.02, 3.3, 25.29], [-9.96, 9.92, 43.99], [-7.17, 10.04, 44.41], [-4.18, 7.93, 43.65], [-4.46, 10.22, 43.49], [-4.24, 7.97, 41.48], [-9.32, 9.47, 41.25], [-6.45, 7.44, 41.17], [-6.61, 9.65, 40.8], [-6.36, 7.4, 38.84], [2.27, 3.36, 38.52], [-6.6, 9.63, 38.52], [-6.84, 11.86, 38.21], [-6.58, 9.64, 36.25], [-5.83, 7.0, 35.94], [-8.79, 9.09, 35.93], [-9.04, 11.32, 35.62], [-8.77, 9.1, 33.66], [-6.06, 9.24, 33.35], [-9.02, 11.33, 33.35], [-3.34, 9.38, 33.03], [-8.99, 11.35, 31.07], [-8.25, 8.7, 30.76], [-5.3, 6.61, 30.76], [-5.54, 8.84, 30.44], [-5.25, 6.64, 28.5], [-8.44, 10.9, 28.13], [-5.42, 8.85, 28.18], [-5.66, 11.04, 27.9], [-5.32, 9.0, 25.41], [-4.62, 6.24, 25.28], [-7.56, 8.35, 25.38], [-7.76, 10.6, 25.3], [-4.05, 5.74, 43.99], [-1.25, 5.86, 44.41], [1.73, 3.75, 43.65], [1.45, 6.04, 43.49], [1.68, 3.79, 41.48], [-3.41, 5.29, 41.25], [-0.54, 3.26, 41.17], [-0.7, 5.47, 40.8], [-0.44, 3.22, 38.84], [-3.64, 7.54, 38.52], [-0.69, 5.45, 38.52], [-0.93, 7.68, 38.21], [-0.67, 5.46, 36.25], [0.08, 2.82, 35.94], [-2.88, 4.91, 35.93], [-3.12, 7.14, 35.62], [-2.86, 4.92, 33.66], [-0.14, 5.06, 33.35], [-3.1, 7.15, 33.35], [2.57, 5.2, 33.03], [-3.08, 7.17, 31.07], [-2.34, 4.52, 30.76], [0.62, 2.43, 30.76], [0.37, 4.66, 30.44], [0.59, 2.36, 28.51], [-2.55, 6.78, 27.94], [0.38, 4.58, 28.16], [0.21, 6.78, 27.94], [0.34, 4.52, 25.96], [1.22, 1.97, 25.51], [-1.82, 4.0, 25.43], [-1.93, 6.25, 25.15], [-7.99, 12.71, 43.99], [-5.2, 12.83, 44.41], [-2.21, 10.72, 43.65], [-2.49, 13.0, 43.49], [-2.27, 10.75, 41.48], [-7.35, 12.26, 41.25], [-4.48, 10.23, 41.17], [-4.64, 12.44, 40.8], [-4.39, 10.18, 38.84], [4.24, 6.14, 38.52], [-4.63, 12.41, 38.52], [-4.87, 14.64, 38.21], [-4.61, 12.43, 36.25], [-3.86, 9.78, 35.94], [-6.82, 11.87, 35.93], [-7.06, 14.1, 35.62], [-6.8, 11.89, 33.66], [-4.08, 12.03, 33.35], [-7.04, 14.12, 33.35], [-1.37, 12.17, 33.03], [-7.02, 14.14, 31.07], [-6.28, 11.49, 30.76], [-3.32, 9.4, 30.76], [-3.57, 11.63, 30.44], [-3.31, 9.4, 28.51], [-6.42, 13.7, 28.29], [-3.48, 11.64, 28.21], [-3.6, 13.9, 27.9], [-3.46, 11.65, 26.0], [-2.46, 9.4, 24.97], [-5.63, 11.3, 25.67], [-5.73, 13.42, 25.68], [-2.08, 8.53, 43.99], [0.72, 8.65, 44.41], [3.7, 6.54, 43.65], [3.42, 8.82, 43.49], [3.65, 6.57, 41.48], [-1.44, 8.08, 41.25], [1.43, 6.05, 41.17], [1.27, 8.26, 40.8], [1.53, 6.0, 38.84], [-1.67, 10.32, 38.52], [1.28, 8.23, 38.52], [1.04, 10.46, 38.21], [1.3, 8.25, 36.25], [2.05, 5.6, 35.94], [-0.91, 7.69, 35.93], [-1.15, 9.92, 35.62], [-0.89, 7.71, 33.66], [1.83, 7.85, 33.35], [-1.13, 9.94, 33.35], [4.54, 7.99, 33.03], [-1.11, 9.96, 31.07], [-0.37, 7.31, 30.76], [2.59, 5.22, 30.76], [2.35, 7.45, 30.44], [2.59, 5.16, 28.51], [-0.57, 9.46, 28.22], [2.36, 7.37, 28.21], [2.24, 9.62, 27.85], [2.36, 7.32, 26.0], [3.19, 4.82, 25.66], [0.23, 6.75, 25.64], [-0.01, 8.92, 25.6]], "largest_force_eV_per_A": 0.067}, "notes_on_the_results": {"known_limit": "Where our DFT code holds a lanthanide's 4f shell in the core, it uses pslibrary's PAW files with an added f projector. That projector was set by agreement with VASP, so a repeat in VASP isn't wholly independent. ", "warnings": ["In the slab of RbErO₂, the elements' potentials have shifted from the bulk's by amounts that differ by 0.55 eV, and their mean places its edges.", "The joined cell has rearranged, moving an atom of O in Lu₂O₃ by 1.2 Å, and another search could end elsewhere."]}, "run_times": ["structure search with the learned potential PET-MAD and D3 (392 atoms): 1,350 s on 16 vCPUs (AMD EPYC).", "r²SCAN+rVV10 potentials and edges of a bulk crystal in our DFT code (40 atoms): 13 s on 16 vCPUs (AMD EPYC).", "HSE06 band edges of a bulk crystal in our DFT code (40 atoms): 102 s on 60 vCPUs (AMD EPYC).", "r²SCAN+rVV10 potentials and edges of a bulk crystal in our DFT code (4 atoms): 5 s on 16 vCPUs (AMD EPYC).", "HSE06 band edges of a bulk crystal in our DFT code (4 atoms): 30 s on 16 vCPUs (Intel Xeon).", "r²SCAN+rVV10 relaxation of a slab in our DFT code, 4 runs (392 atoms): 6,091 to 6,569 s each on 60 vCPUs (Intel Xeon).", "r²SCAN+rVV10 single point of a slab in our DFT code, 2 runs (392 atoms): 1,812 to 1,825 s each on 60 vCPUs (Intel Xeon).", "r²SCAN+rVV10 relaxation of a slab in our DFT code, 2 runs (200 atoms): 2,210 to 4,450 s each on 16 vCPUs (Intel Xeon).", "r²SCAN+rVV10 single point of a slab in our DFT code, 2 runs (200 atoms): 726 to 746 s each on 16 vCPUs (Intel Xeon).", "r²SCAN+rVV10 relaxation of a slab in our DFT code (192 atoms): 1,106 s on 16 vCPUs (Intel Xeon).", "r²SCAN+rVV10 single point of a slab in our DFT code (192 atoms): 247 s on 16 vCPUs (Intel Xeon)."]}